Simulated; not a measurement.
{"title": "Diffusion of Zn through ordered Ta₄N₃, as an interstitial", "series": ["Guests in ordered Ta₄N₃, between the sites", "Zn in conducting nitrides, between the sites"], "method": "Plane-wave PAW DFT in our DFT code, in a neutral periodic cell of the ideal crystal, of fixed size, at 0 K, with no zero-point energy or spin–orbit coupling. The learned potentials PET-MAD-S 1.6 and PET-OMat-S 1.0 proposed starting structures, and give none of the values. r²SCAN relaxed them with quicker settings: a 2×2×2 k-mesh, a smearing of 0.2 eV, coarser grids, larger cores for a host's late metals, and plane waves that fade out around 390 eV. r²SCAN's energies are single points at those structures, on a 6×6×6 mesh (interpolated from a coarser one) with that cutoff at 510 eV and a search for lower electronic and magnetic states, and are extrapolated from a smearing of 0.1 eV to none. PBEsol, RPBE and optB86b-vdW gave single points on the coarse mesh, with spin only where r²SCAN has moments and with those structures stretched to each one's own lattice, and take r²SCAN's correction for the mesh. Tantalum has 13 valence electrons.", "search": "As the barrier was high, each potential first led a narrow search of its own. Since a low form had been set aside, a wider search let a displaced atom go about 6.1 Å from the guest, in place of 4.7. That one is kept, and with the quicker settings its highest saddle lay 0.64 eV lower in r²SCAN. In it the potential found 49 forms and tried 161 paths between them. Over all the searches, r²SCAN made 98 relaxations, screened the saddles that could matter by single points, and made 46 climbing-image elastic bands, from bent starts. No saddle's vibrations were calculated. The search lets the guest push out a host atom that stays near, but adds no other defect to the ideal crystal. This is diffusion through the perfect lattice, while in a real film grain boundaries are often much faster.", "definitions": "The migration barrier is the highest saddle of the lowest path found on which the guest can travel without end, over the defect's lowest form. The highest saddle over the guest's own element is the solution energy plus the barrier. The guest comes from hexagonal close-packed Zn. A relaxation volume is by how much the defect would swell the crystal at a fixed shape (which the bulk modulus also assumes), and directions are on the conventional cell's three axes.", "known_errors": "Interstitials' barriers in compounds haven't been checked against measurements. In tests, a final mesh 1.6 times as dense moved 9 barriers by 0.01 eV on average (0.4% of their size, and 0.03 eV at most), and 21 vacancies' formation energies by 0.03 eV on average (1.4% of their size, and 0.13 eV at most). Cells of twice the size moved 14 barriers by 0.09 eV on average (3.0% of their size, and 0.39 eV at most), and 12 vacancies' formation energies by 0.07 eV on average (2.3% of their size, and 0.29 eV at most). VASP in our DFT code's place moved 7 barriers by 0.01 eV on average (0.3% of their size, and 0.02 eV at most), and 4 vacancies' formation energies by 0.01 eV on average (0.3% of their size, and 0.02 eV at most). The search can miss a lower path or form. Of 53 routes that a test searched again, twice as hard and with other potentials, 4 ended with a saddle or a resting form over 0.1 eV lower, and 2 with one that much higher, by up to 23% of the barrier. ", "host": {"name": "ordered Ta₄N₃", "structure": "Nb₄N₃ type, which is rock salt with ordered vacancies on a quarter of the nitrogen sites", "space_group": "I4/mmm (139)", "r²SCAN lattice constants, Å": [4.381, 4.381, 8.578], "r²SCAN bulk modulus, GPa": 324, "supercell": "112 sites, at least 12.26 Å from their images", "formation energy, eV per atom": {"r²SCAN": -1.06, "PBEsol": -1.1, "RPBE": -0.75, "optB86b-vdW": -1.09}, "r²SCAN mean Bader charges, e": {"Ta": 1.41, "N": -1.89}}, "values": {"migration barrier, eV": {"r²SCAN": 3.93, "PBEsol": 4.32, "RPBE": 3.86, "optB86b-vdW": 4.12}, "solution energy, eV": {"r²SCAN": 4.42, "PBEsol": 4.14, "RPBE": 4.35, "optB86b-vdW": 4.13}, "highest saddle over the guest's own element, eV": {"r²SCAN": 8.35, "PBEsol": 8.46, "RPBE": 8.21, "optB86b-vdW": 8.25}, "directions": "That barrier is for travel within the (0 0 1) plane or any equivalent.", "migration barrier in all three dimensions (an upper bound), eV": {"r²SCAN": 4.61, "PBEsol": 4.88, "RPBE": 4.33, "optB86b-vdW": 4.73}, "agreement": "r²SCAN, PBEsol, RPBE and optB86b-vdW put the migration barrier from 3.86 to 4.32 eV, a spread of 12% of r²SCAN's value."}, "rates": {"about": "Each is log₁₀ of a rate in s⁻¹, as ν exp(−E/kT) with that functional's energy. ν is 4.9 THz, the frequency in a sine-shaped well of the limiting hop's r²SCAN height, length and mass. That leaves out the entropy and the number of equivalent hops, which can add two or more decades, and an error of 0.1 eV is 0.75 decades at 400 °C.", "one interstitial's passages over the highest saddle": {"100 °C": {"r²SCAN": -40.4, "PBEsol": -45.6, "RPBE": -39.4, "optB86b-vdW": -43.0}, "400 °C": {"r²SCAN": -16.7, "PBEsol": -19.6, "RPBE": -16.2, "optB86b-vdW": -18.2}, "800 °C": {"r²SCAN": -5.8, "PBEsol": -7.6, "RPBE": -5.4, "optB86b-vdW": -6.7}}}, "the lowest form, in r²SCAN": {"form": "The guest lies off the sites, 1.99 Å from the nearest.", "guest's nearest atoms' distances, Å": {"Ta": [2.33, 2.33, 2.39, 2.39, 2.39, 2.39]}, "guest's Bader charge, e": -1.09, "guest's Bader volume, Å³": 13.7, "guest's moment, μB": 0.0, "relaxation volume, Å³": 12.7, "atoms around the guest (x y z from it, Å)": "Ta 0.01 0.00 2.33; Ta 0.00 0.00 -2.33; Ta -2.39 0.00 0.00; Ta 0.00 2.39 0.00; Ta 0.00 -2.39 0.00; Ta 2.39 0.00 0.00; N -2.21 0.00 2.15; N -2.21 0.00 -2.15; N 0.00 2.21 -2.15; N 0.00 2.21 2.15; N 0.00 -2.21 -2.15; N 2.21 0.00 -2.15; N 0.00 -2.21 2.15; N 2.21 0.00 2.15; N 2.19 -2.19 0.00; N -2.19 2.19 0.00; N -2.19 -2.19 0.00; N 2.19 2.19 0.00"}, "the highest saddle, in r²SCAN": {"on a hop in which": "the guest moves 3.07 Å", "guest's nearest atoms' distances, Å": {"Ta": [2.2, 2.2, 2.52, 2.57, 2.61, 2.66], "N": [2.74, 2.75, 2.81, 2.85]}, "guest's Bader charge, e": -0.7, "guest's Bader volume, Å³": 12.8, "guest's moment, μB": 0.0, "relaxation volume, Å³": 17.5, "atoms around the guest (x y z from it, Å)": "Ta -0.08 -1.59 1.52; Ta -0.04 1.67 -1.43; Ta -2.09 -1.02 -0.98; Ta 2.11 -1.01 -1.07; Ta 2.09 1.12 1.10; Ta -2.16 1.10 1.10; N 2.17 -1.10 1.26; N 2.20 1.27 -1.05; N -2.30 1.24 -1.04; N -2.27 -1.12 1.30; Ta 0.01 -1.02 -2.97; Ta -0.04 -3.14 -0.91; Ta -0.05 1.12 3.16"}, "path": {"about": "Energies here are r²SCAN's with the quicker settings, over form A, which is the lowest with the final ones. These hops can be repeated without end, and each round advances the guest by 4.38 Å along [1 0 0] on average.", "forms": {"A": {"energy, eV": 0.0, "form": "The guest lies off the sites, 1.99 Å from the nearest."}, "B": {"energy, eV": 2.94, "form": "The guest lies off the sites, 1.94 Å from the nearest. Empty or shared site: N (3.0 Å from the guest). An atom of N (3.7 Å from the guest) lies off the sites, 1.89 Å from an atom of Ta."}, "C": {"energy, eV": 0.86, "form": "The guest lies off the sites, 1.97 Å from the nearest. Empty or shared site: N (3.1 Å from the guest). An atom of N (5.4 Å from the guest) lies off the sites, 2.11 Å from an atom of Ta."}, "D": {"energy, eV": 2.38, "form": "The guest is on a site of N, 0.04 Å from its centre. An atom of N (3.1 Å from the guest) lies off the sites, 2.13 Å from an atom of Ta."}}, "hops": [{"from": "A", "to": "B", "in which": "an atom of N moves 1.79 Å", "top, eV": 3.19}, {"from": "B", "to": "C", "in which": "an atom of N moves 1.7 Å", "top, eV": 3.23}, {"from": "C", "to": "D", "in which": "the guest moves 3.07 Å", "top, eV": 3.98}, {"from": "D", "to": "C", "in which": "the guest moves 3.07 Å", "top, eV": 3.98}, {"from": "C", "to": "B", "in which": "an atom of N moves 1.7 Å", "top, eV": 3.23}, {"from": "B", "to": "A", "in which": "an atom of N moves 1.79 Å", "top, eV": 3.19}]}, "notes_on_the_results": {"doubts": ["In r²SCAN this ideal crystal would gain by forming vacancies at any chemical potentials, so a real one probably differs from it, and nothing is given for an equilibrium."]}, "run_times": ["r²SCAN relaxation of the perfect supercell, in our DFT code (112 atoms): 73 s on 16 vCPUs (AMD EPYC).", "r²SCAN single points at the full cutoff, on the fine mesh with a search for lower electronic states, and on the coarse mesh, in our DFT code (112 atoms): 1,028 s on 16 vCPUs (AMD EPYC).", "single points in PBEsol, RPBE, optB86b-vdW, in our DFT code (112 atoms): 108 s on 8 vCPUs (AMD EPYC).", "relaxations of a reference crystal or molecule in each functional, in our DFT code, 8 runs (1 to 7 atoms): 5 to 128 s each on 8 vCPUs (AMD EPYC).", "a search for forms and paths with the learned potential PET-MAD-S 1.6, which only proposes structures, 2 runs (113 atoms): 2,286 to 4,158 s each on 8 vCPUs (Intel Xeon).", "a stretch of the search for the lowest path, which is many r²SCAN relaxations and elastic bands, in our DFT code, 3 runs (113 atoms): 356 to 450 s each on one H100.", "a search for forms and paths with the learned potential PET-OMat-S 1.0, which only proposes structures (113 atoms): 2,611 s on 8 vCPUs (AMD EPYC).", "r²SCAN single points at the full cutoff, on the fine mesh with a search for lower electronic states, and on the coarse mesh, in our DFT code, 3 runs (113 atoms): 42 to 52 s each on one H100.", "single points in PBEsol, RPBE, optB86b-vdW, in our DFT code (113 atoms): 20 s on one H100."]}